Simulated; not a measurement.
{"material": "amorphous Si₄₅La₃₂Y₁₂Al₁₁ oxide", "family": "silicate, aluminate and oxynitride glasses", "design": {"Al": 11, "Mg": 0, "Sr": 0, "La": 32, "Y": 12, "Sc": 0, "Ta": 0, "Ti": 0, "nitrogen": 0}, "nominal_atomic_percent": {"Si": 16.51, "La": 11.74, "Y": 4.4, "Al": 4.04, "O": 63.3}, "method": "One small cell of this glass, which a learned potential quenched from the melt. r²SCAN in the DFT code relaxed the atoms without spin, in a cell whose volume the potential had set, and HSE06 was run on the result. A gap lies between a cell's highest filled and lowest empty levels at Γ, so tail and defect states count. The formation energy is from the elements' crystals and O₂ and N₂ molecules, with no correction. The quench is many orders of magnitude faster than any real melt's, and the glass has no hydrogen or pores, so a deposited film may be denser or lighter. This composition may crystallise or unmix when it is really melted.", "check_against_measurements": "None of these values has been checked against measurements.", "atoms_in_the_cell": {"Al": 3, "La": 9, "O": 50, "Si": 13, "Y": 4}, "shows_crystalline_order": false, "formation_energy_ev_per_atom": -3.338, "r2scan_gap_ev": 4.604, "hse06_gap_ev": 5.72, "relaxation": {"converged": true, "steps": 7, "energy_change_ev": -0.144, "largest_force_left_ev_per_angstrom": 0.06}, "structure_from_the_learned_potential": {"cubic_cell_side_angstrom": 10.433, "positions_angstrom": {"Al": [[3.982, 5.719, 8.214], [1.369, 6.924, 2.96], [0.24, 1.674, 8.569]], "La": [[5.425, 0.791, 5.998], [7.147, 2.517, 2.503], [2.729, 3.887, 4.594], [0.168, 1.434, 2.648], [6.094, 7.19, 0.379], [3.906, 9.946, 2.374], [7.674, 9.489, 3.724], [10.393, 7.729, 8.151], [7.174, 5.511, 5.917]], "O": [[8.197, 4.267, 4.237], [6.779, 2.494, 6.706], [4.871, 3.414, 2.612], [1.867, 8.51, 3.657], [5.228, 3.202, 9.282], [3.406, 7.23, 7.619], [0.83, 8.439, 6.017], [2.762, 4.537, 7.69], [0.503, 3.359, 8.884], [9.913, 9.627, 3.889], [8.426, 0.531, 1.966], [0.268, 5.605, 7.51], [1.276, 1.004, 7.418], [1.52, 0.343, 4.871], [4.791, 0.71, 8.626], [3.288, 1.988, 5.913], [9.182, 6.606, 10.347], [10.161, 8.901, 0.473], [1.925, 5.992, 4.338], [7.058, 9.584, 6.34], [6.918, 4.876, 0.126], [4.077, 1.691, 0.649], [8.902, 1.561, 8.348], [1.796, 9.113, 9.382], [2.32, 6.635, 1.553], [3.332, 9.884, 6.55], [1.389, 5.494, 9.812], [7.857, 3.914, 8.517], [2.617, 2.168, 2.788], [8.483, 9.19, 8.638], [0.413, 3.298, 4.315], [7.913, 8.281, 1.506], [4.784, 5.955, 5.047], [5.193, 6.6, 2.352], [0.227, 0.764, 10.075], [9.262, 3.332, 6.436], [6.626, 1.412, 0.084], [4.596, 9.014, 0.456], [5.714, 5.34, 8.064], [1.767, 10.252, 1.492], [6.966, 7.17, 4.279], [6.03, 8.264, 8.467], [9.254, 3.102, 1.441], [10.143, 6.988, 2.416], [8.155, 7.24, 7.085], [3.963, 5.962, 9.977], [8.728, 1.762, 4.292], [4.628, 8.416, 4.197], [2.815, 4.042, 0.975], [5.846, 0.63, 3.634]], "Si": [[2.666, 5.564, 0.44], [1.281, 4.695, 8.336], [5.394, 6.981, 3.882], [9.299, 3.2, 4.79], [6.367, 4.317, 9.165], [9.367, 7.622, 1.169], [7.367, 8.588, 7.596], [1.041, 9.843, 0.146], [8.175, 2.68, 7.439], [0.818, 9.295, 4.656], [2.328, 0.724, 6.26], [3.643, 2.864, 1.746], [5.19, 1.665, 9.841]], "Y": [[3.029, 7.566, 5.548], [9.312, 4.452, 10.314], [3.943, 9.102, 8.754], [8.392, 0.17, 10.307]]}}, "structure_relaxed_by_dft": {"cubic_cell_side_angstrom": 10.433, "positions_angstrom": {"Al": [[3.968, 5.72, 8.245], [1.339, 6.932, 2.994], [0.233, 1.666, 8.56]], "La": [[5.436, 0.798, 6.016], [7.144, 2.523, 2.503], [2.797, 3.899, 4.518], [0.166, 1.45, 2.633], [6.127, 7.133, 0.39], [3.882, 9.914, 2.402], [7.674, 9.46, 3.747], [10.357, 7.753, 8.169], [7.185, 5.515, 5.901]], "O": [[8.247, 4.326, 4.224], [6.831, 2.526, 6.598], [4.833, 3.391, 2.661], [1.85, 8.523, 3.681], [5.226, 3.168, 9.214], [3.436, 7.226, 7.609], [0.832, 8.472, 6.048], [2.744, 4.535, 7.748], [0.505, 3.351, 8.926], [9.916, 9.662, 3.908], [8.428, 0.533, 1.983], [0.24, 5.594, 7.575], [1.297, 1.012, 7.423], [1.542, 0.355, 4.88], [4.869, 0.66, 8.657], [3.3, 1.989, 5.887], [9.115, 6.608, 10.379], [10.143, 8.887, 0.445], [1.917, 5.998, 4.352], [7.012, 9.539, 6.328], [6.913, 4.79, 0.106], [4.086, 1.702, 0.633], [8.902, 1.566, 8.291], [1.783, 9.106, 9.359], [2.311, 6.647, 1.594], [3.353, 9.888, 6.571], [1.381, 5.518, 9.855], [7.852, 3.918, 8.451], [2.586, 2.153, 2.742], [8.469, 9.21, 8.614], [0.459, 3.349, 4.263], [7.895, 8.319, 1.497], [4.759, 5.88, 5.008], [5.222, 6.542, 2.343], [0.197, 0.747, 10.067], [9.323, 3.352, 6.404], [6.637, 1.468, 0.13], [4.652, 9.023, 0.514], [5.701, 5.345, 8.069], [1.757, 10.226, 1.463], [6.937, 7.145, 4.293], [6.029, 8.253, 8.5], [9.262, 3.105, 1.401], [10.121, 7.023, 2.424], [8.138, 7.231, 7.101], [3.947, 6.006, 10.001], [8.781, 1.831, 4.24], [4.599, 8.358, 4.172], [2.84, 4.07, 1.003], [5.868, 0.592, 3.662]], "Si": [[2.664, 5.592, 0.474], [1.27, 4.7, 8.392], [5.375, 6.932, 3.874], [9.353, 3.26, 4.752], [6.365, 4.287, 9.118], [9.34, 7.639, 1.173], [7.342, 8.581, 7.602], [1.021, 9.827, 0.127], [8.205, 2.696, 7.37], [0.81, 9.325, 4.679], [2.356, 0.727, 6.266], [3.639, 2.852, 1.739], [5.208, 1.666, 9.848]], "Y": [[3.015, 7.571, 5.55], [9.268, 4.448, 10.293], [3.956, 9.086, 8.802], [8.346, 0.158, 10.338]]}}, "run_times": ["a learned potential's quench at 7 K/ps in LAMMPS, 4 melts to a run, 4 runs (398 to 403 atoms): 2,871 to 3,897 s each on 4 vCPUs (AMD EPYC).", "a learned potential's quench of 6 small cells in LAMMPS (79 atoms): 183 s on 4 vCPUs (AMD EPYC).", "r²SCAN relaxation, 6 runs (79 atoms): 51 to 98 s each on 16 vCPUs (Intel Xeon).", "r²SCAN single point, 6 runs (79 atoms): 8 to 21 s each on 16 vCPUs (Intel Xeon).", "HSE06 single point, 6 runs (79 atoms): 19 to 41 s each on 16 vCPUs (Intel Xeon)."]}